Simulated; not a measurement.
{"formula": "Ta5Ga2Ge", "space_group": "I4/mcm", "property": "plasma frequency and Fermi velocity", "method": {"name": "r²SCAN", "program": "The DFT code and BoltzTraP2 26.3.1", "known_error": "In our tests on 28 metals, its plasma frequencies missed the measured ones by 13% in the median and were mostly too high, most of all in the magnets Fe and FeSn, at 1.7 and 2.6 times the measured."}, "notes": ["BoltzTraP2 interpolated the bands from 520 irreducible k-points. The sums over the Fermi surface are at 300 K, without spin–orbit coupling. The plasma frequency is Drude's, unscreened. All electrons are taken to have one mean free path λ, which isn't calculated. Correlations that make electrons heavier are left out."], "values": {"plasma_frequency_eV": 3.27, "rms_fermi_velocity_1e5_m_per_s": 4.08, "resistivity_times_mean_free_path_1e-16_ohm_m2": 20.1, "lowest_plasma_frequency_eV": 3.23, "highest_plasma_frequency_eV": 3.36, "resistivity_times_mean_free_path_along_best_axis_1e-16_ohm_m2": 19.8, "resistivity_times_mean_free_path_along_worst_axis_1e-16_ohm_m2": 20.8}, "structure": {"cell": {"a": 6.651, "c": 11.972}, "sites": [["Ta", "4c", 0, 0, 0], ["Ta", "16l", 0.1637, 0.6637, 0.1535], ["Ga", "8h", 0.3675, 0.8675, 0], ["Ge", "4a", 0, 0, 0.25]], "relaxed_in": "r²SCAN", "starting_structure": "a guess, made by putting other elements into another crystal's structure, and relaxing or resizing it with learned potentials"}, "ground_state": {"method": "r²SCAN", "program": "dft", "energy_above_hull_meV_per_atom": 0, "magnetic_order": "none"}, "notes_on_the_results": {"notes": ["The plasma frequency is 3.23 eV in the ab plane and 3.36 along c, with a root mean square of 3.27. On their own k-mesh, these sums have 0.41 states per eV and atom at the Fermi level.", "The resistivity times λ is 19.8 × 10⁻¹⁶ Ω m² in the ab plane and 20.8 along c, with a harmonic mean of 20.1."]}, "run_times": {"this_property": ["r²SCAN single point with band energies, 7 runs (16 atoms, 200 k-points): from 11 s (bands at 38 k-points) to 48 s (bands at 320 k-points) on 16 vCPUs (AMD EPYC), summing to 3.5 min.", "BoltzTraP2, band interpolation and Boltzmann transport, 4 runs (16 atoms, 8 bands): from 5 s (38 irreducible k-points) to 7 s (520 irreducible k-points) on 4 vCPUs (AMD EPYC), summing to 22 s.", "Together these used 58 vCPU-minutes."]}}